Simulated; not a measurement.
{"property": "local vibrational modes of a defect", "host": "β-Si₃N₄", "formula": "Si3N4", "defect": "B on a site of Si paired with C on a site of N", "symbol": "B_Si–C_N", "charge": "+2", "space_group_of_the_host": "P6_3/m", "series": ["Local modes of C on a site of N paired with another defect, in β-Si₃N₄", "Local modes of B_Si–C_N in β-Si₃N₄, by charge", "Local modes of B_Si–C_N(+2) across hosts"], "method": "Every value is calculated by DFT, and not measured, in the plane-wave PAW program VASP 6.6.1, and is in the meta-GGA r²SCAN unless it's under another method's name. The cell has 84 sites, on the lattice of r²SCAN in our DFT code, with one mean-value k-point, a cutoff of 500 eV and the PAW files B_GW, C_GW_new, N_GW_new and Si. Its charge has a uniform background, and its forces no correction for that. Each run began with a rough one in PBEsol, from neutral atoms, whose mismatch in charge can set off a BRMIX warning there. The form and spin that it starts from were the lowest at this charge in HSE06, in a search of many sites, shapes and spins in our DFT code, on an earlier build, in which this charge is stable for some Fermi levels. That leaves out states whose carrier spreads into the host's bands. Such a search misses a lower form in about 4% of cases. r²SCAN relaxed that start, and moved each light atom (C#2 and B#1) by ±0.02 Å along three axes. The other force constants began as the perfect supercell's in r²SCAN, with guessed springs for new bonds. Those that a local mode needs were then calculated, by further moves along it, until at least 95% of it lay along calculated moves. That analysis is by our own code. To compare methods, the screened hybrid HSE06 and the GGAs PBEsol and RPBE were each set to relax the defect in that cell, and to move it there along the highest of those modes, up to three (only the highest of a degenerate set), allowing for a small change in their shape. All keep that one lattice. Each method's own would change its values. There is no dispersion term, spin–orbit coupling, temperature or zero-point expansion of the lattice.", "lab_check": "For modes of heavier atoms, r²SCAN passed a check against 45 measured lines in semiconductors, with none in an oxide. It found no mode for one. Its harmonic values of the rest were 2.0% off on average and 9% at worst, and its changes between defects in one host were 8% off, with the right sign in 269 of the 270 that were over 3%. HSE06 was about 2% off, and PBEsol and RPBE 3 to 4% too low. Over both H and heavier atoms, 45 isotope shifts were 4.6% off. Most of the measured lines were read in abstracts, reviews and tables, and no mode in a gap of the host's bands was among them.", "known_error": "In 95 defects in oxides, nitrides and other crystals with wide gaps, a cell of about twice this size changed local modes by 0.5% on average and 2.6% at most, but for one that relaxed otherwise. A 2×2×2 k-mesh changed those of about 120 defects by 0.2% on average and 3% at most. Harder PAW files at 950 eV changed 115 defects' modes by 0.5% on average and 7% at most. Moving every atom changed three defects' by at most 0.2%. A mode near a band's edge can count as local in one cell and not in another, and one can be missed if it's weakly localised, above all in a gap, or if it lies mostly on a displaced neighbour. Under 1,000 cm⁻¹ HSE06's values, which come from its forces, are now and then rough. ", "definitions": "A local mode here lies outside the perfect crystal's phonon bands (over 1% above their top, or in a gap and 2.5% clear of them), and has at least 30% of its kinetic energy on the light atoms and their neighbours. The defect's other atoms may have modes of their own, which are given apart, and only where they were calculated and lie over 2% above the bands. The point group is that of the atoms within about 3 Å of the defect, to 0.05 Å. Modes that it makes degenerate are given as one, at their mean, since the cell's shape and its k-points can split them, and can lower the point group too. Wavenumbers are harmonic unless they're called anharmonic, and are for each element's commonest isotope. Whether a mode shows in infrared absorption or Raman scattering isn't calculated. A light atom's force constants and own wavenumbers are with every other atom held, along its three principal axes, and aren't lines of a spectrum. Its quartiles are those of the wavenumbers among which its kinetic energy along that axis is shared once all atoms move. Inside the host's bands these are rough, since they rest mostly on the perfect crystal's force constants, and are no sharp lines. A small v is a vacancy.", "notes": ["In the search this charge was stable over less than 0.15 eV of Fermi levels in HSE06 and not stable in r²SCAN, so it may not occur in equilibrium."], "structure_in_r²SCAN": {"shape": "One B lies 0.72 Å from a 4-fold site of Si, with 3 N at 1.46 to 1.52 Å. One C lies 0.92 Å from a 3-fold site of N, with 1 N at 1.34 Å and 2 Si at 1.91 to 1.93 Å. Those two atoms are 2.96 Å apart. Of the host's other atoms, these have drawn apart: Si–N from 1.73 to 2.76 Å.", "point_group": "C1", "atoms_Å": {"B#1": "0.000 0.000 0.000", "C#2": "-2.542 -1.247 0.857", "N#3": "-2.512 -1.218 2.198", "N#4": "-0.704 1.284 0.029", "N#5": "0.309 -0.681 -1.275", "N#6": "0.424 -0.621 1.320", "Si#7": "-3.692 0.075 0.095", "Si#8": "-2.406 -3.019 0.098", "Si#9": "-0.068 -0.097 2.838", "N#10": "-3.761 1.039 1.499", "N#11": "-0.779 1.394 2.918"}, "largest_force_left_eV/Å": 0.008}, "electrons_in_r²SCAN": {"net_spin_μB": 0, "least_gap_within_one_spin_at_the_k_point_eV": 1.91, "energies_of_other_net_spins_above_it_unrelaxed_eV": {"2 μB": 1.97}}, "top_of_the_host's_phonon_bands_in_r²SCAN": "1121 cm⁻¹, from the force constants of a perfect cell of 168 sites. Those lack the long-range field of the longest longitudinal optical waves, which may lie higher, or in a gap. Without that field a gap among the optical bands can also close, and a mode in it then isn't listed.", "local_modes": [{"r²SCAN_wavenumber_cm⁻¹": 1303, "degeneracy": 1, "lies": "16% above the host's phonon bands", "motion": "It mainly stretches N#3–C#2.", "shares_of_its_kinetic_energy": {"C#2": 0.56, "N#3": 0.42}, "moves_for_a_longest_of_1": {"C#2": "-0.02 -0.02 -1.00", "N#3": "-0.02 0.00 0.80"}, "changes_of_bonds_with_those_moves": {"C#2–N#3": 1.8, "C#2–Si#7": -0.43, "C#2–Si#8": -0.44}, "direction_of_C#2's_move": "1° from the c axis", "isotopes_in_r²SCAN": [{"change": "¹³C in place of ¹²C at C#2", "wavenumber_cm⁻¹": 1275, "shift_cm⁻¹": -28.3}, {"change": "¹⁵N in place of ¹⁴N at N#3", "wavenumber_cm⁻¹": 1285, "shift_cm⁻¹": -18.3}], "by_method_cm⁻¹": {"r²SCAN": 1303, "HSE06": 1384, "PBEsol": 1275, "RPBE": 1245}, "methods'_range_as_%_of_their_mean": 10.7}, {"r²SCAN_wavenumber_cm⁻¹": 1191, "degeneracy": 1, "lies": "6% above the host's phonon bands", "shares_of_its_kinetic_energy": {"B#1": 0.52, "N#4": 0.21, "N#5": 0.07, "N#6": 0.03}, "moves_for_a_longest_of_1": {"B#1": "0.46 -0.81 -0.36", "N#4": "-0.22 0.51 0.08", "N#5": "-0.13 0.19 0.21", "N#6": "-0.13 0.13 0.11", "Si#9": "0.04 -0.06 -0.04", "N#11": "-0.03 0.08 -0.05"}, "changes_of_bonds_with_those_moves": {"B#1–N#4": 1.5, "B#1–N#5": -1.08, "B#1–N#6": -0.13}, "direction_of_B#1's_move": "69° from the c axis", "isotopes_in_r²SCAN": [{"change": "¹⁰B in place of ¹¹B at B#1", "wavenumber_cm⁻¹": 1223, "shift_cm⁻¹": 31.6}, {"change": "¹⁵N in place of ¹⁴N at N#4", "wavenumber_cm⁻¹": 1184, "shift_cm⁻¹": -7.6}], "by_method_cm⁻¹": {"r²SCAN": 1191, "HSE06": 1211, "PBEsol": 1193, "RPBE": 1195}, "methods'_range_as_%_of_their_mean": 1.6}, {"r²SCAN_wavenumber_cm⁻¹": 1139, "degeneracy": 1, "lies": "2% above the host's phonon bands, but so near them that the longest longitudinal optical waves, which the cell lacks, may reach it", "shares_of_its_kinetic_energy": {"B#1": 0.2, "N#11": 0.16, "N#10": 0.09, "N#5": 0.08, "Si#9": 0.05, "N#4": 0.04, "N#6": 0.03}, "moves_for_a_longest_of_1": {"B#1": "-0.17 0.19 -0.97", "N#4": "0.14 -0.32 0.19", "N#5": "-0.02 0.16 0.54", "N#6": "0.06 -0.09 0.31", "Si#7": "0.03 0.12 0.05", "Si#9": "-0.14 0.27 0.00", "N#10": "0.03 -0.59 -0.01", "N#11": "0.26 -0.74 -0.04"}, "changes_of_bonds_with_those_moves": {"B#1–N#4": -0.57, "B#1–N#5": -1.26, "B#1–N#6": 1.29}, "direction_of_B#1's_move": "15° from the c axis", "isotopes_in_r²SCAN": [{"change": "¹⁰B in place of ¹¹B at B#1", "wavenumber_cm⁻¹": 1154, "shift_cm⁻¹": 14.9}], "by_method_cm⁻¹": {"r²SCAN": 1139, "HSE06": 1154, "PBEsol": 1134, "RPBE": 1136}, "methods'_range_as_%_of_their_mean": 1.8}], "light_atoms_in_r²SCAN": [{"atom": "C#2", "neighbours_Å": {"N#3": 1.342, "Si#7": 1.911, "Si#8": 1.932}, "principal_axes": [{"axis": "0.01 0.05 1.00", "force_constant_eV/Å²": 46.3, "own_wavenumber_cm⁻¹": 1024, "quartiles_cm⁻¹": [490, 1300, 1300]}, {"axis": "-0.36 0.93 -0.04", "force_constant_eV/Å²": 31.7, "own_wavenumber_cm⁻¹": 847, "quartiles_cm⁻¹": [720, 930, 950]}, {"axis": "0.93 0.36 -0.03", "force_constant_eV/Å²": 13.7, "own_wavenumber_cm⁻¹": 558, "quartiles_cm⁻¹": [500, 590, 630]}]}, {"atom": "B#1", "neighbours_Å": {"N#4": 1.465, "N#5": 1.478, "N#6": 1.519}, "principal_axes": [{"axis": "-0.45 0.79 0.42", "force_constant_eV/Å²": 39.9, "own_wavenumber_cm⁻¹": 992, "quartiles_cm⁻¹": [740, 1190, 1190]}, {"axis": "-0.27 0.33 -0.91", "force_constant_eV/Å²": 33.6, "own_wavenumber_cm⁻¹": 910, "quartiles_cm⁻¹": [730, 970, 1110]}, {"axis": "0.85 0.52 -0.06", "force_constant_eV/Å²": 14.2, "own_wavenumber_cm⁻¹": 593, "quartiles_cm⁻¹": [470, 660, 660]}]}], "bonds_by_method_Å": {"C#2–N#3": {"r²SCAN": 1.342, "HSE06": 1.329, "PBEsol": 1.349, "RPBE": 1.358}, "mean from B#1 to N#4, N#5 and N#6": {"r²SCAN": 1.487, "HSE06": 1.485, "PBEsol": 1.483, "RPBE": 1.484}}, "host_crystal": {"primitive_cell_Å": ["0.0000 0.0000 -2.9061", "3.8027 -6.5865 0.0000", "-7.6055 0.0000 0.0000"], "supercell_matrices": {"84 sites": [[2, 1, 0], [2, -1, -1], [-2, 0, -1]]}}, "run_times": ["r²SCAN relaxation, force constants and local modes, in VASP, in the small cell (84 atoms): 2,427 s on 16 vCPUs (Intel Xeon).", "HSE06 relaxation and displacements, in VASP, in the small cell (84 atoms): 2,555 s on 16 vCPUs (AMD EPYC).", "PBEsol relaxation and displacements, in VASP, in the small cell (84 atoms): 357 s on 16 vCPUs (AMD EPYC).", "RPBE relaxation and displacements, in VASP, in the small cell (84 atoms): 517 s on 16 vCPUs (AMD EPYC).", "r²SCAN single point at another spin, in VASP, in the small cell (84 atoms): 124 s on 16 vCPUs (AMD EPYC)."]}